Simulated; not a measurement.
{"material": "Pnma Pt₃Ge₂(100) on P6₃/mmc SrAgP(0001)", "family": "metals on semiconductors and insulators", "design": {"substrate": "SrAgP", "film": "Pt3Ge2", "fit": 1}, "method": "One abrupt interface between two stoichiometric slabs in vacuum, at 0 K, with the film strained to the substrate. Indices are on the axes of each space group's standard setting. Each crystal was relaxed beforehand in r²SCAN+rVV10 in VASP. The learned potential PET-MAD ranked its faces and endings, and with D3 chose the arrangement, and but for magnetic metals and some other magnets set the film's thinning and inner displacements and each slab's far face, which DFT holds as they are. r²SCAN+rVV10 in our DFT code (PAW, 480 eV, dipole correction) relaxed up to 6 Å on each side of the interface, and the same atoms of each slab alone, for up to three pairs of endings. The values are those of the pair with the highest work of separation less the cost of its two cuts, which is the potential's less what the bare slabs gain in DFT. Band edges are those of the unstrained bulk crystals in HSE06, plus any spin–orbit shift from r²SCAN in VASP, lined up by the atoms' potentials in each slab's middle, and followed to the interface along any field there.", "check_against_measurements": {"summary": "The barriers were compared with published measurements on 249 pairs, whatever face was measured and with a pair's two barriers related by its measured gap, and were 0.45 eV off for electrons and 0.53 for holes (root mean square), with the largest misses on wide gaps. Their differences between two substrates under one metal beat predicting none, though for electrons only narrowly without the gaps of over 5 eV, but those between two metals on one substrate didn't: they were 0.44 eV off against 0.38, though 70% of those measured at 0.2 eV or more had the right sign. The works were compared with those of 62 pairs, mostly from liquid drops on ceramics or glass and then raised by 28% (the median by which the solid metals' calculated surface energies exceed their liquids' measured surface tensions), and were 0.76 J/m² too high on average, most of all on nitrides, SiC and diamond, and their differences were worse than predicting none (1.04 against 0.54 J/m²). The dipole is unchecked. Where two metals' barriers were calculated to differ by 0.65 eV or more, the measured difference was typically a third of that, so a ranking of metals is the calculation's, and may not hold in real contacts. The 25 electron barriers that were calculated at 0.6 eV or less, with 1.5 eV or more for holes, were 0.5 eV too low on average. About a fifth of the library was added after this comparison: most of its magnets, ordered alloys and semimetals, every crystal of over 24 atoms, and those with Pr, Nd or a noble gas. Eleven electron barriers with those metals, seven of them Cr's, were then 0.77 eV off, or 0.43 without Cr on BN, which was 2.2 eV too low. Three more were stopped unfinished.", "properties": {"electron barrier": {"bar": "missed, with an error in a change of substrate of 0.63 eV, against a bar of 0.40 and 1.31 for predicting no change", "least_change_taken_as_resolved": "0.65 eV"}, "hole barrier": {"bar": "missed, with an error in a change of substrate of 0.80 eV, against a bar of 0.40 and 1.71 for predicting no change", "least_change_taken_as_resolved": "0.8 eV"}}, "failed": {"a barrier's change between two metals on one substrate": "an error of 0.44 eV, against a bar of 0.40 and 0.38 for predicting no change", "work of separation": "an error in a change of 1.04 J/m², against a bar of 0.45 and 0.54 for predicting no change"}}, "known_limit": "Against measurements of liquid metals on crystals with a gap, this method's works of separation did worse than predicting no change. They are those of ideal, clean faces, and can be many times the measured ones, above all on diamond, SiC and nitrides.", "warnings": ["Only those faces of Pt₃Ge₂ that have small cells were tried, so it may have one of lower energy.", "Nothing tests how far the two crystals would react in time, or whether this interface could be grown. Other faces, endings or oxygen contents can give very different values."], "caution": "Some of these results are doubtful; see the notes after them.", "substrate": {"formula": "SrAgP", "space_group": "P6_3/mmc", "lattice_lengths_A": [4.394, 4.394, 8.251], "face": "(0001)", "cells_in_the_ending": 2, "outer_planes_before_relaxing": "AgP, Sr₂ at 2.1 Å", "on_the_relaxed_bare_face": "each element's outermost atom lies at a depth of 0.0 Å for Ag, 0.6 Å for P and 2.3 Å for Sr", "hse06_gap_eV": 0.94, "r2scan_rvv10_gap_without_spin_orbit_coupling_eV": 0.6, "spin_orbit_coupling_included": true, "bare_ionisation_energy_eV": 4.56, "bare_electron_affinity_eV": 3.62}, "film": {"formula": "Pt3Ge2", "space_group": "Pnma", "lattice_lengths_A": [12.284, 7.568, 6.879], "face": "(100)", "cells_in_the_ending": 1, "outer_planes_before_relaxing": "Pt₄, Ge₄ at 1.1 Å, Pt₄ at 2.2 Å", "on_the_relaxed_bare_face": "each element's outermost atom lies at a depth of 0.0 Å for Pt and 0.5 Å for Ge", "note": "The lattice lengths are the unstrained crystal's, and the bare levels the strained film's.", "bare_work_function_eV": 5.14}, "fit": "2 cells of Pt₃Ge₂(100) on 6 of SrAgP(0001), with [010] along [01-10], in 100.3 Å² and 188 atoms; the film is strained by +0.6% and −4.2% in the plane and +2.1% along its normal", "values": {"electron_barrier_eV": 1.05, "hole_barrier_eV": -0.11, "work_of_separation_J_per_m2": 1.98, "shortest_distance_across_A": 2.31, "interface_dipole_eV": 0.47}, "standard_errors": {"work_of_separation_J_per_m2": 0.09, "electron_barrier_eV": 0.2, "hole_barrier_eV": 0.2, "interface_dipole_eV": 1.47, "shortest_distance_across_A": 0.04}, "definitions": {"electron_barrier_eV": "The substrate's conduction edge less the Fermi level.", "hole_barrier_eV": "The Fermi level less the substrate's valence edge.", "work_of_separation_J_per_m2": "The energy to part the interface into two relaxed slabs, with the film still strained.", "shortest_distance_across_A": "The shortest distance between an atom of the substrate and one of the film.", "interface_dipole_eV": "How far joining raises the film's levels against the substrate's, from where a common vacuum level puts them.", "standard_errors": "Rough allowances for tied endings, a field in a slab, charge in r²SCAN's bands or a semimetal's gap on the k-mesh. They aren't statistical, and leave out the method's own error."}, "search": ["the learned potential PET-MAD, with D3's dispersion, relaxed 32 placings of 4 pairs of endings, and has a work of separation of 2.04 J/m² for this one", "SrAgP(0001) is made neutral by a partly filled outer plane, and ends, before relaxing and in 2 cells of its face, in AgP, Sr₂ at 2.1 Å", "Pt₃Ge₂ ends, before relaxing and in one cell of its face, in Pt₄, Ge₄ at 1.1 Å, Pt₄ at 2.2 Å"], "other_endings": ["in the same DFT with SrAgP ending in Sr, Ag₂P₂ at 2.1 Å, which ranks 0.05 J/m² behind: electron barrier 1.05 eV, hole barrier −0.11 eV, dipole +3.38 eV and work of separation 1.79 J/m², with a bare ionisation energy of 1.65 eV for SrAgP and Pt–P nearest across (its joined cell's furthest atom, of Ag, moved 1.81 Å; less sure, for charge in r²SCAN's own bands, a negative barrier, states deep in a bare slab's gap, a rearranged joined cell and the start of a reaction or of mixing)", "in the same DFT with Pt₃Ge₂ ending in Pt₂, Ge₄ at 0.4 Å, Pt₂ at 0.8 Å, Pt₄ at 2.4 Å, which ranks 0.28 J/m² behind: electron barrier 1.02 eV, hole barrier −0.08 eV, dipole +0.52 eV and work of separation 1.71 J/m², with a bare work function of 5.16 eV for Pt₃Ge₂ and Ge–P nearest across (its joined cell's furthest atom, of Pt, moved 0.91 Å; less sure, for charge in r²SCAN's own bands and a negative barrier)", "another pair of endings ties with the first, in this ranking or in the potential's alone, so its values could have come first"], "bonding": "shortest distance across 2.31 Å (Pt–P, the film's atom first); contacts within 1.17 times their covalent radii and 0.7 Å of both atoms' shortest: Pt–P 5.0 per nm² at 2.31–2.46 Å, Ge–Ag 5.0 per nm² at 2.58–2.91 Å, Pt–Ag 8.0 per nm² at 2.76–2.99 Å, Pt–Sr 3.0 per nm² at 3.44–3.65 Å", "structure": {"cell_A": [[-6.591, -3.805, 0.0], [6.591, -11.416, 0.0], [0.0, 0.0, 50.4]], "symbols": "Ag P Sr Sr Ag P Ag P Sr Sr Ag P Ag P Sr Sr Ag P Ag P Sr Sr Ag P Ag P Sr Sr Ag P Ag P Sr Sr Ag P Ag P Sr Sr Ag P Ag P Sr Sr Ag P Ag P Sr Sr Ag P Ag P Sr Sr Ag P Ag P Sr Sr Ag P Ag P Sr Sr Ag P Ag P Sr Sr Ag P Ag P Sr Sr Ag P Ag P Sr Sr Ag P Ag P Sr Sr Ag P Ag P Sr Sr Ag P Ag P Sr Sr Ag P Pt Pt Ge Ge Ge Ge Pt Pt Pt Pt Pt Pt Ge Ge Ge Ge Pt Pt Pt Pt Pt Pt Ge Ge Ge Ge Pt Pt Pt Pt Pt Pt Ge Ge Ge Ge Pt Pt Pt Pt Pt Pt Ge Ge Ge Ge Pt Pt Pt Pt Pt Pt Ge Ge Ge Ge Pt Pt Pt Pt Pt Pt Ge Ge Ge Ge Pt Pt Pt Pt Pt Pt Ge Ge Ge Ge Pt Pt Pt Pt", "substrate_atoms": 108, "positions_from_the_learned_potential_A": [[0.38, -4.85, 6.81], [2.13, -6.38, 7.43], [4.29, -7.67, 9.12], [0.1, -7.55, 9.21], [2.22, -6.33, 11.22], [-0.01, -5.08, 11.27], [-0.01, -10.16, 11.14], [-2.18, -8.87, 11.18], [4.39, -7.61, 13.26], [0.0, -7.61, 13.26], [0.0, -5.07, 15.32], [2.2, -6.34, 15.32], [-2.2, -8.88, 15.32], [0.0, -10.15, 15.32], [4.39, -7.61, 17.39], [0.0, -7.61, 17.39], [2.2, -6.34, 19.45], [0.0, -5.07, 19.45], [0.0, -10.15, 19.45], [-2.2, -8.88, 19.45], [4.39, -7.61, 21.51], [0.0, -7.61, 21.51], [0.0, -5.07, 23.58], [2.2, -6.34, 23.58], [-2.2, -8.88, 23.58], [0.0, -10.15, 23.58], [4.39, -7.61, 25.64], [0.0, -7.61, 25.64], [2.15, -6.35, 27.54], [0.02, -5.05, 27.6], [0.0, -10.15, 27.96], [-2.22, -8.87, 27.54], [4.17, -7.74, 29.37], [0.2, -7.51, 30.05], [-2.41, -9.5, 31.68], [-0.28, -10.33, 30.74], [-1.81, -1.05, 6.81], [-0.06, -2.57, 7.43], [2.1, -3.86, 9.12], [-2.1, -3.75, 9.21], [0.03, -2.52, 11.22], [4.38, -12.69, 11.27], [-2.21, -6.35, 11.14], [-4.38, -5.06, 11.18], [2.2, -3.81, 13.26], [-2.2, -3.81, 13.26], [-2.2, -1.27, 15.32], [0.0, -2.54, 15.32], [-4.39, -5.07, 15.32], [-2.2, -6.34, 15.32], [2.2, -3.81, 17.39], [-2.2, -3.81, 17.39], [0.0, -2.54, 19.45], [-2.2, -1.27, 19.45], [-2.2, -6.34, 19.45], [-4.39, -5.07, 19.45], [2.2, -3.81, 21.51], [-2.2, -3.81, 21.51], [-2.2, -1.27, 23.58], [0.0, -2.54, 23.58], [-4.39, -5.07, 23.58], [-2.2, -6.34, 23.58], [2.2, -3.81, 25.64], [-2.2, -3.81, 25.64], [0.11, -2.47, 27.65], [-2.16, -1.26, 27.61], [-2.16, -6.35, 27.91], [-4.35, -5.04, 27.83], [2.25, -4.06, 29.73], [-1.8, -3.57, 29.73], [-4.75, -5.28, 31.1], [-2.24, -6.04, 31.21], [2.58, -8.66, 6.81], [4.33, -10.18, 7.43], [-0.1, -0.06, 9.12], [2.29, -11.36, 9.21], [4.42, -10.13, 11.22], [2.19, -8.88, 11.27], [-4.41, -2.55, 11.14], [0.02, -12.67, 11.18], [0.0, 0.0, 13.26], [2.2, -11.42, 13.26], [2.2, -8.88, 15.32], [4.39, -10.15, 15.32], [0.0, -12.68, 15.32], [2.2, -13.95, 15.32], [0.0, 0.0, 17.39], [2.2, -11.42, 17.39], [4.39, -10.15, 19.45], [2.2, -8.88, 19.45], [2.2, -13.95, 19.45], [0.0, -12.68, 19.45], [0.0, 0.0, 21.51], [2.2, -11.42, 21.51], [2.2, -8.88, 23.58], [4.39, -10.15, 23.58], [0.0, -12.68, 23.58], [2.2, -13.95, 23.58], [0.0, 0.0, 25.64], [2.2, -11.42, 25.64], [4.36, -10.18, 27.54], [2.15, -8.9, 27.53], [2.22, -13.9, 27.91], [-0.01, -12.7, 27.52], [6.41, -11.24, 29.71], [2.42, -11.29, 30.07], [-0.63, -12.59, 31.68], [-4.16, -2.73, 31.2], [-4.86, -5.04, 43.59], [0.35, -14.07, 43.59], [4.56, -9.43, 43.34], [0.82, -11.59, 43.35], [-0.81, -1.1, 43.25], [-3.7, -2.77, 43.25], [-1.31, -3.58, 42.95], [3.39, -11.72, 42.91], [-3.42, -4.54, 41.29], [0.57, -2.22, 41.28], [1.49, -13.07, 41.26], [5.5, -10.76, 41.26], [-1.43, -3.38, 40.36], [3.5, -11.92, 40.31], [-5.54, -3.86, 40.04], [-0.62, -12.4, 40.0], [-3.5, -2.68, 39.02], [-0.99, -1.23, 39.01], [1.42, -11.21, 39.0], [3.92, -9.76, 39.0], [-5.47, -3.99, 37.5], [-0.69, -12.28, 37.51], [5.28, -10.94, 37.11], [1.75, -12.99, 37.07], [0.05, -2.51, 37.0], [-2.93, -4.23, 36.99], [-2.36, -1.8, 36.49], [2.75, -10.64, 36.53], [-4.28, -3.21, 35.01], [-0.25, -0.79, 35.04], [0.65, -11.74, 35.13], [4.75, -9.38, 35.12], [-2.26, -1.9, 33.86], [2.71, -10.42, 33.95], [-4.85, -5.34, 33.71], [0.15, -13.94, 33.75], [-2.77, -4.14, 32.72], [-0.23, -2.67, 32.59], [2.05, -12.59, 32.88], [4.7, -11.16, 32.62], [-1.57, -10.75, 43.59], [-2.95, -8.36, 43.59], [1.26, -3.72, 43.34], [-2.47, -5.88, 43.35], [2.48, -6.81, 43.25], [-0.41, -8.48, 43.25], [1.98, -9.29, 42.95], [0.09, -6.01, 42.91], [-0.13, -10.25, 41.29], [3.86, -7.93, 41.28], [-1.8, -7.36, 41.26], [2.21, -5.05, 41.26], [1.86, -9.08, 40.36], [0.21, -6.22, 40.31], [-2.25, -9.57, 40.04], [-3.92, -6.69, 40.0], [-0.2, -8.39, 39.02], [2.3, -6.94, 39.01], [-1.88, -5.5, 39.0], [0.63, -4.06, 39.0], [-2.18, -9.68, 37.53], [-4.0, -6.55, 37.47], [1.96, -5.19, 37.12], [-1.59, -7.22, 37.07], [3.35, -8.21, 37.03], [0.35, -9.94, 37.01], [0.95, -7.51, 36.54], [-0.54, -4.94, 36.49], [-1.05, -8.79, 35.13], [3.04, -6.4, 35.12], [-2.71, -5.91, 35.0], [1.4, -3.64, 35.03], [1.13, -7.66, 33.97], [-0.57, -4.83, 33.85], [-1.46, -10.99, 33.95], [-3.21, -8.13, 33.73], [0.54, -9.82, 32.87], [3.23, -8.28, 32.71], [-1.08, -7.16, 32.87], [1.49, -5.59, 32.61]], "relaxed_positions_A": [[0.38, -4.85, 6.81], [2.13, -6.38, 7.43], [4.29, -7.67, 9.12], [0.1, -7.55, 9.21], [2.22, -6.33, 11.22], [-0.01, -5.08, 11.27], [-0.01, -10.16, 11.14], [-2.18, -8.87, 11.18], [4.39, -7.61, 13.26], [0.0, -7.61, 13.26], [0.0, -5.07, 15.32], [2.2, -6.34, 15.32], [-2.2, -8.88, 15.32], [0.0, -10.15, 15.32], [4.39, -7.61, 17.39], [0.0, -7.61, 17.39], [2.2, -6.34, 19.45], [0.0, -5.07, 19.45], [0.0, -10.15, 19.45], [-2.2, -8.88, 19.45], [4.39, -7.61, 21.51], [0.0, -7.61, 21.51], [0.0, -5.07, 23.58], [2.2, -6.34, 23.58], [-2.2, -8.88, 23.58], [0.0, -10.15, 23.58], [4.39, -7.61, 25.64], [0.0, -7.61, 25.64], [2.15, -6.36, 27.58], [0.02, -5.05, 27.66], [-0.02, -10.16, 27.91], [-2.22, -8.87, 27.59], [4.17, -7.75, 29.4], [0.11, -7.5, 29.97], [-2.43, -9.52, 31.69], [-0.27, -10.31, 30.76], [-1.81, -1.05, 6.81], [-0.06, -2.57, 7.43], [2.1, -3.86, 9.12], [-2.1, -3.75, 9.21], [0.03, -2.52, 11.22], [4.38, -12.69, 11.27], [-2.21, -6.35, 11.14], [-4.38, -5.06, 11.18], [2.2, -3.81, 13.26], [-2.2, -3.81, 13.26], [-2.2, -1.27, 15.32], [0.0, -2.54, 15.32], [-4.39, -5.07, 15.32], [-2.2, -6.34, 15.32], [2.2, -3.81, 17.39], [-2.2, -3.81, 17.39], [0.0, -2.54, 19.45], [-2.2, -1.27, 19.45], [-2.2, -6.34, 19.45], [-4.39, -5.07, 19.45], [2.2, -3.81, 21.51], [-2.2, -3.81, 21.51], [-2.2, -1.27, 23.58], [0.0, -2.54, 23.58], [-4.39, -5.07, 23.58], [-2.2, -6.34, 23.58], [2.2, -3.81, 25.64], [-2.2, -3.81, 25.64], [0.11, -2.48, 27.67], [-2.16, -1.27, 27.66], [-2.17, -6.34, 27.85], [-4.35, -5.05, 27.86], [2.26, -4.04, 29.75], [-1.83, -3.6, 29.74], [-4.78, -5.3, 31.25], [-2.27, -6.02, 31.29], [2.58, -8.66, 6.81], [4.33, -10.18, 7.43], [-0.1, -0.06, 9.12], [2.29, -11.36, 9.21], [4.42, -10.13, 11.22], [2.19, -8.88, 11.27], [-4.41, -2.55, 11.14], [0.02, -12.67, 11.18], [0.0, 0.0, 13.26], [2.2, -11.42, 13.26], [2.2, -8.88, 15.32], [4.39, -10.15, 15.32], [0.0, -12.68, 15.32], [2.2, -13.95, 15.32], [0.0, 0.0, 17.39], [2.2, -11.42, 17.39], [4.39, -10.15, 19.45], [2.2, -8.88, 19.45], [2.2, -13.95, 19.45], [0.0, -12.68, 19.45], [0.0, 0.0, 21.51], [2.2, -11.42, 21.51], [2.2, -8.88, 23.58], [4.39, -10.15, 23.58], [0.0, -12.68, 23.58], [2.2, -13.95, 23.58], [0.0, 0.0, 25.64], [2.2, -11.42, 25.64], [4.36, -10.19, 27.58], [2.14, -8.91, 27.59], [2.22, -13.93, 27.85], [-0.0, -12.7, 27.59], [6.43, -11.25, 29.75], [2.35, -11.38, 29.97], [-0.67, -12.57, 31.69], [-4.13, -2.76, 31.28], [-4.86, -5.03, 43.63], [0.35, -14.05, 43.62], [4.56, -9.42, 43.38], [0.83, -11.57, 43.39], [-0.81, -1.09, 43.29], [-3.7, -2.76, 43.28], [-1.31, -3.57, 42.98], [3.39, -11.71, 42.95], [-3.42, -4.53, 41.33], [0.57, -2.21, 41.32], [1.5, -13.06, 41.3], [5.51, -10.75, 41.3], [-1.43, -3.36, 40.4], [3.51, -11.91, 40.35], [-5.54, -3.85, 40.08], [-0.62, -12.38, 40.04], [-3.5, -2.67, 39.06], [-0.99, -1.22, 39.05], [1.42, -11.2, 39.03], [3.93, -9.75, 39.04], [-5.46, -4.0, 37.53], [-0.69, -12.26, 37.54], [5.29, -10.92, 37.17], [1.74, -12.99, 37.13], [0.06, -2.5, 36.96], [-2.93, -4.23, 36.99], [-2.36, -1.79, 36.54], [2.76, -10.63, 36.58], [-4.3, -3.16, 35.06], [-0.29, -0.71, 35.08], [0.66, -11.74, 35.17], [4.76, -9.37, 35.18], [-2.28, -1.88, 33.89], [2.69, -10.44, 34.04], [-4.85, -5.33, 33.83], [0.14, -13.9, 33.76], [-2.76, -4.13, 32.79], [-0.23, -2.67, 32.71], [2.04, -12.58, 32.89], [4.67, -11.1, 32.71], [-1.56, -10.74, 43.63], [-2.94, -8.35, 43.62], [1.27, -3.71, 43.38], [-2.47, -5.87, 43.39], [2.49, -6.8, 43.29], [-0.4, -8.47, 43.28], [1.99, -9.28, 42.98], [0.1, -6.0, 42.95], [-0.12, -10.24, 41.33], [3.87, -7.92, 41.32], [-1.8, -7.35, 41.3], [2.21, -5.04, 41.3], [1.87, -9.07, 40.4], [0.21, -6.2, 40.35], [-2.24, -9.55, 40.08], [-3.91, -6.68, 40.04], [-0.2, -8.38, 39.06], [2.31, -6.93, 39.05], [-1.87, -5.49, 39.03], [0.63, -4.04, 39.04], [-2.16, -9.69, 37.56], [-4.01, -6.53, 37.51], [1.98, -5.18, 37.17], [-1.6, -7.22, 37.13], [3.36, -8.2, 37.05], [0.36, -9.93, 37.06], [0.95, -7.51, 36.6], [-0.53, -4.95, 36.51], [-1.05, -8.78, 35.18], [3.05, -6.4, 35.19], [-2.69, -5.95, 35.06], [1.44, -3.69, 35.07], [1.1, -7.66, 34.05], [-0.57, -4.84, 33.89], [-1.42, -10.96, 34.0], [-3.17, -8.15, 33.76], [0.57, -9.81, 32.89], [3.24, -8.28, 32.89], [-1.07, -7.17, 32.89], [1.52, -5.63, 32.71]], "largest_force_eV_per_A": 0.047}, "notes_on_the_results": {"warnings": ["SrAgP's bare levels, and so the dipole, are those of its partly filled plane, and may be far from a real surface's. So may the line-up, where the crystals hardly bond.", "The Fermi level has reached r²SCAN's own valence band, whose carriers hold it back, so the barriers are less sure. The edges are read just behind the relaxed atoms.", "A negative barrier's size isn't reliable, since the edges were corrected after the charge had settled, and the k-mesh misses the band's extremum. It means that there is little or no barrier, and that the other is about the gap.", "The crystals have begun to react or mix, and the values include that. These atoms have lost at least half of their shortest bonds to their own crystal, and are bonded to the other: 2 Ag of SrAgP (from P to Ge) and 2 P of SrAgP (from Ag to Pt)."]}, "run_times": ["structure search with the learned potential PET-MAD and D3 (188 atoms): 345 s on 16 vCPUs (AMD EPYC).", "r²SCAN+rVV10 potentials and edges of a bulk crystal in our DFT code (6 atoms): 4 s on 16 vCPUs (AMD EPYC).", "HSE06 band edges of a bulk crystal in our DFT code (6 atoms): 20 s on 16 vCPUs (Intel Xeon).", "r²SCAN+rVV10 relaxation of a slab in our DFT code, 7 runs (80 to 188 atoms): 108 to 1,685 s each on 16 vCPUs (AMD EPYC, Intel Xeon).", "r²SCAN+rVV10 single point of a slab in our DFT code, 2 runs (188 atoms): 450 to 648 s each on 60 vCPUs (Intel Xeon).", "r²SCAN+rVV10 single point of a slab in our DFT code, 3 runs (80 to 108 atoms): 110 to 170 s each on 16 vCPUs (AMD EPYC).", "r²SCAN+rVV10 single point of a slab in our DFT code (188 atoms): 2,407 s on 60 vCPUs (Intel Xeon).", "r²SCAN+rVV10 single point of a slab in our DFT code (108 atoms): 1,729 s on 16 vCPUs (Intel Xeon)."]}